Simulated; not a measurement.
{"series": "The slip by 1/3[-1 2 -1 0] on (1 0 -1 0) in wurtzite AlN, by normal strain", "what_changes": "the normal strain", "about": "These values are gathered from the members' own records, and the series may have further members that aren't given here. A pair of members is compared in the methods that have both. The methods disagree on it if two put it in opposite orders, each by more than any stated margin, and it's otherwise too close to tell if one is within that margin. Signs are counted likewise. A percentage is null where the mean size is within the margin. Agreement between methods doesn't show that they're right.", "quantities": [{"quantity": "the highest energy on the straight path, in mJ/m²", "methods_and_checks": [{"for": ["−3% of normal strain", "+3% of normal strain"], "about": "r²SCAN relaxed a member in the DFT code, with plane waves and PAW, and any other functional is a single point on that structure, scaled to its own volume but for HSE06 and TASK. The strain lies along the normal, with the plane's lattice held. Every functional's energy is at r²SCAN's constant normal stress, and counts the work done against that, which is most of the strain's effect, so their agreement on it says little. The energy of slip hasn't been checked against measurements. The effect of strain or of carriers hasn't been checked against measurements."}, {"for": ["none"], "about": "r²SCAN relaxed a member in the DFT code, with plane waves and PAW, and any other functional is a single point on that structure, scaled to its own volume but for HSE06 and TASK. The energy of slip hasn't been checked against measurements."}], "members": [{"member": "−3% of normal strain", "r2SCAN": 3019.0, "HSE06": 3009.0, "PBEsol": 2710.0, "LDA": 2808.0}, {"member": "none", "r2SCAN": 2767.0, "HSE06": 2760.0, "PBEsol": 2468.0, "LDA": 2570.0}, {"member": "+3% of normal strain", "r2SCAN": 2543.0, "HSE06": 2540.0, "PBEsol": 2260.0, "LDA": 2368.0}], "agreement": {"margin": 5.0, "all methods": {"on_each_member's_sign": {"agree": 3, "disagree": 0}, "on_each_pair's_order": {"agree": 3, "disagree": 0}}, "HSE06 against r2SCAN": {"on_each_member's_sign": {"agree": 3, "disagree": 0}, "on_each_pair's_order": {"agree": 3, "disagree": 0}, "mean_difference": -6.67, "mean_absolute_difference_as_percent_of_the_mean_size": 0.2, "mean_absolute_difference_in_changes_between_members_as_percent_of_their_mean_size": 1.5}, "PBEsol against r2SCAN": {"on_each_member's_sign": {"agree": 3, "disagree": 0}, "on_each_pair's_order": {"agree": 3, "disagree": 0}, "mean_difference": -297.0, "mean_absolute_difference_as_percent_of_the_mean_size": 10.7, "mean_absolute_difference_in_changes_between_members_as_percent_of_their_mean_size": 5.5}, "LDA against r2SCAN": {"on_each_member's_sign": {"agree": 3, "disagree": 0}, "on_each_pair's_order": {"agree": 3, "disagree": 0}, "mean_difference": -194.0, "mean_absolute_difference_as_percent_of_the_mean_size": 7.0, "mean_absolute_difference_in_changes_between_members_as_percent_of_their_mean_size": 7.6}}}]}